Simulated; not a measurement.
{"material": "Pna2₁ CdP₂(100) on C2/m As₂Te₃(001)", "family": "junctions of semiconductors and insulators", "design": {"substrate": "As2Te3", "film": "CdP2", "fit": 1}, "method": "One abrupt interface between two stoichiometric slabs in vacuum, at 0 K, with the film strained to the substrate. Indices are on the axes of each space group's standard setting. Each crystal was relaxed beforehand in r²SCAN+rVV10 in VASP. The learned potential PET-MAD ranked its faces and endings, and with D3 chose the arrangement, and but for magnetic metals and some other magnets set the film's thinning and inner displacements and each slab's far face, which DFT holds as they are. r²SCAN+rVV10 in our DFT code (PAW, 480 eV, dipole correction) relaxed up to 6 Å on each side of the interface, and the same atoms of each slab alone, for up to three pairs of endings. The values are those of the pair with the highest work of separation less the cost of its two cuts, which is the potential's less what the bare slabs gain in DFT. Band edges are those of the unstrained bulk crystals in HSE06, plus any spin–orbit shift from r²SCAN in VASP, lined up by the atoms' potentials in each slab's middle, and followed to the interface along any field there.", "check_against_measurements": {"summary": "The valence offsets were compared with published measurements on 103 pairs, whatever face was measured, and the conduction offsets on 40, many of them derived from measured gaps. They were 0.91 and 0.93 eV off (root mean square). Half of the valence offsets were within 0.38 eV, but 19 missed by over 1 eV, and the worst by 3.9 eV. Sorted afterwards, those with a face that is said to be made neutral by a partly filled plane, or with a warning of a field, did no better than predicting no change, and those with a gap of over 6 eV were about 1.2 eV off. The work and the dipole are unchecked. About a fifth of the library was added after this comparison: most of its magnets, ordered alloys and semimetals, every crystal of over 24 atoms, and those with Pr, Nd or a noble gas.", "properties": {"valence offset": {"bar": "missed, with a mean error in a change of 0.92 eV, against a bar of 0.35 and 1.76 for predicting no change", "least_change_taken_as_resolved": "0.95 eV"}, "conduction offset": {"bar": "missed, with a mean error in a change of 0.70 eV, against a bar of 0.35 and 1.42 for predicting no change", "least_change_taken_as_resolved": "0.95 eV"}}}, "known_limit": "Our DFT code often warns that a k-mesh, which is shifted off Γ, lacks the crystal's symmetry. For 107 bulk crystals with that warning, the HSE06 gaps were within 0.1 eV of VASP's. Its effect on the slabs is untested.", "warnings": ["Spin–orbit coupling may close or invert As₂Te₃'s gap, which these edges don't allow for, so they may be out by a few tenths of an eV.", "Nothing tests how far the two crystals would react in time, or whether this interface could be grown. Other faces, endings or oxygen contents can give very different values."], "caution": "Some of these results are doubtful; see the notes after them.", "substrate": {"formula": "As2Te3", "space_group": "C2/m", "lattice_lengths_A": [14.653, 4.022, 10.022], "face": "(001)", "cells_in_the_ending": 1, "outer_planes_before_relaxing": "As, Te at 1.0 Å, Te at 1.5 Å, As at 3.0 Å", "on_the_relaxed_bare_face": "each element's outermost atom lies at a depth of 0.0 Å for As and 0.8 Å for Te", "hse06_gap_eV": 0.67, "r2scan_rvv10_gap_without_spin_orbit_coupling_eV": 0.57, "spin_orbit_coupling_included": true, "bare_ionisation_energy_eV": 4.89, "bare_electron_affinity_eV": 4.22}, "film": {"formula": "CdP2", "space_group": "Pna2_1", "lattice_lengths_A": [9.919, 5.402, 5.17], "face": "(100)", "cells_in_the_ending": 1, "outer_planes_before_relaxing": "Cd, P at 0.3 Å, P₂ at 1.5 Å, P at 2.7 Å", "on_the_relaxed_bare_face": "each element's outermost atom lies at a depth of 0.0 Å for P and 0.3 Å for Cd", "note": "The lattice lengths are the unstrained crystal's, and the bare levels the strained film's.", "hse06_gap_eV": 2.12, "r2scan_rvv10_gap_without_spin_orbit_coupling_eV": 1.6, "spin_orbit_coupling_included": true, "bare_ionisation_energy_eV": 5.15, "bare_electron_affinity_eV": 3.03}, "fit": "3 cells of CdP₂(100) on 3 of As₂Te₃(001), with [011] along [1-10], in 88.4 Å² and 162 atoms; the film is strained by +3.9% and +1.5% in the plane and −2.5% along its normal", "values": {"valence_offset_eV": -0.59, "conduction_offset_eV": 0.86, "work_of_separation_J_per_m2": 0.5, "shortest_distance_across_A": 2.42, "interface_dipole_eV": -0.34, "alignment": "straddling (type I), with the lower conduction edge in As₂Te₃ and the higher valence edge in As₂Te₃"}, "standard_errors": {}, "definitions": {"valence_offset_eV": "The film's valence edge less the substrate's.", "conduction_offset_eV": "The film's conduction edge less the substrate's.", "work_of_separation_J_per_m2": "The energy to part the interface into two relaxed slabs, with the film still strained.", "shortest_distance_across_A": "The shortest distance between an atom of the substrate and one of the film.", "interface_dipole_eV": "How far joining raises the film's levels against the substrate's, from where a common vacuum level puts them."}, "search": ["the learned potential PET-MAD, with D3's dispersion, relaxed 32 placings, and has a work of separation of 0.56 J/m² for this one", "As₂Te₃ ends, before relaxing and in one cell of its face, in As, Te at 1.0 Å, Te at 1.5 Å, As at 3.0 Å", "CdP₂ ends, before relaxing and in one cell of its face, in Cd, P at 0.3 Å, P₂ at 1.5 Å, P at 2.7 Å"], "other_endings": [], "bonding": "shortest distance across 2.42 Å (P–As, the film's atom first); contacts within 1.17 times their covalent radii and 0.7 Å of both atoms' shortest: P–As 2.3 per nm² at 2.42–2.46 Å, Cd–As 1.1 per nm² at 2.66 Å, Cd–Te 2.3 per nm² at 2.76–2.82 Å", "structure": {"cell_A": [[2.011, 7.327, 0.0], [-12.065, 0.0, 0.0], [0.0, 0.0, 61.44]], "symbols": "As Te Te As Te Te As Te Te As As Te Te As Te Te As Te Te As As Te Te As Te Te As Te Te As As Te Te As Te Te As Te Te As As Te Te As Te Te As Te Te As As Te Te As Te Te As Te Te As As Te Te As Te Te As Te Te As As Te Te As Te Te As Te Te As As Te Te As Te Te As Te Te As Cd P P P P Cd Cd P P P P Cd Cd P P P P Cd Cd P P P P Cd Cd P P P P Cd Cd P P P P Cd Cd P P P P Cd Cd P P P P Cd Cd P P P P Cd Cd P P P P Cd Cd P P P P Cd Cd P P P P Cd", "substrate_atoms": 90, "positions_from_the_learned_potential_A": [[-6.02, 6.98, 6.77], [-8.04, 2.1, 7.62], [-8.03, 5.91, 8.21], [-6.04, 1.3, 9.58], [-6.03, 3.81, 10.68], [-8.04, 0.3, 11.34], [-8.04, 2.82, 12.43], [-8.04, 5.44, 13.89], [-6.03, 1.92, 14.36], [-6.03, 4.35, 15.39], [-8.04, 0.54, 16.64], [-8.04, 2.98, 17.67], [-8.04, 6.78, 18.14], [-6.03, 2.07, 19.6], [-6.03, 4.61, 20.69], [-8.04, 1.1, 21.34], [-8.04, 3.63, 22.42], [-8.04, 6.25, 23.88], [-6.03, 2.73, 24.35], [-6.03, 5.16, 25.38], [-8.04, 1.35, 26.63], [-8.04, 3.79, 27.66], [-6.03, 0.26, 28.13], [-6.03, 2.88, 29.59], [-5.99, 5.4, 30.74], [-8.07, 1.98, 31.37], [-7.96, 4.49, 32.35], [-9.97, 0.06, 34.08], [-6.01, 3.44, 34.3], [-5.93, 5.97, 35.04], [-2.0, 6.98, 6.77], [-4.02, 2.1, 7.62], [-4.01, 5.91, 8.21], [-2.01, 1.3, 9.58], [-2.01, 3.81, 10.68], [-4.02, 0.3, 11.34], [-4.02, 2.82, 12.43], [-4.02, 5.44, 13.89], [-2.01, 1.92, 14.36], [-2.01, 4.35, 15.39], [-4.02, 0.54, 16.64], [-4.02, 2.98, 17.67], [-4.02, 6.78, 18.14], [-2.01, 2.07, 19.6], [-2.01, 4.61, 20.69], [-4.02, 1.1, 21.34], [-4.02, 3.63, 22.42], [-4.02, 6.25, 23.88], [-2.01, 2.73, 24.35], [-2.01, 5.16, 25.38], [-4.02, 1.35, 26.63], [-4.02, 3.79, 27.66], [-2.01, 0.26, 28.13], [-2.01, 2.88, 29.59], [-1.94, 5.35, 30.76], [-4.03, 1.8, 31.26], [-3.99, 4.27, 32.53], [-4.04, 7.01, 33.7], [-2.01, 3.01, 34.25], [-2.45, 4.91, 36.0], [-10.04, 6.98, 6.77], [0.0, 2.1, 7.62], [0.01, 5.91, 8.21], [-10.06, 1.3, 9.58], [-10.05, 3.81, 10.68], [-0.0, 0.3, 11.34], [-0.0, 2.82, 12.43], [-0.0, 5.44, 13.89], [-10.05, 1.92, 14.36], [-10.05, 4.35, 15.39], [-0.0, 0.54, 16.64], [-0.0, 2.98, 17.67], [0.0, 6.78, 18.14], [-10.05, 2.07, 19.6], [-10.05, 4.61, 20.69], [-0.0, 1.1, 21.34], [-0.0, 3.63, 22.42], [-0.0, 6.25, 23.88], [-10.05, 2.73, 24.35], [-10.05, 5.16, 25.38], [-0.0, 1.35, 26.63], [-0.0, 3.79, 27.66], [-10.05, 0.26, 28.13], [-10.05, 2.88, 29.59], [-10.1, 5.43, 30.72], [0.01, 1.92, 31.42], [-0.07, 4.36, 32.5], [-0.93, 6.81, 34.98], [-9.86, 3.94, 34.92], [-9.83, 6.47, 35.7], [-9.99, 6.83, 54.34], [-2.33, 0.35, 54.67], [-2.01, 2.11, 53.43], [-10.53, 1.29, 53.24], [-0.15, 2.18, 52.18], [0.55, 4.64, 51.9], [-0.46, 0.98, 49.97], [0.87, 5.82, 49.68], [-2.2, 2.45, 48.59], [-10.39, 0.95, 48.46], [-1.15, 3.97, 47.36], [-10.73, 3.16, 47.06], [-9.73, 6.83, 45.15], [-2.15, 0.31, 44.84], [-2.01, 2.18, 43.74], [-10.57, 1.23, 43.61], [-0.14, 2.16, 42.52], [0.54, 4.65, 42.24], [-0.49, 1.07, 40.25], [0.86, 5.89, 40.08], [-2.23, 2.5, 38.83], [-10.41, 0.91, 38.73], [-1.07, 4.07, 37.75], [-10.66, 3.12, 37.43], [-2.62, 4.39, 54.34], [-5.01, 5.24, 54.67], [-4.69, 6.99, 53.43], [-1.15, 6.17, 53.24], [-2.83, 7.06, 52.18], [-4.14, 2.2, 51.9], [-3.14, 5.87, 49.97], [-3.82, 3.38, 49.68], [-6.89, 0.0, 48.59], [-1.01, 5.84, 48.46], [-5.84, 1.53, 47.36], [-3.36, 0.72, 47.06], [-2.35, 4.39, 45.15], [-4.83, 5.2, 44.84], [-4.7, 7.06, 43.74], [-1.19, 6.11, 43.61], [-2.82, 7.05, 42.52], [-4.15, 2.21, 42.24], [-3.16, 5.84, 40.34], [-3.83, 3.37, 40.01], [-6.81, 0.1, 39.0], [-1.0, 5.92, 38.88], [-6.02, 1.58, 37.56], [-3.55, 0.79, 37.37], [-7.31, 1.95, 54.34], [-9.7, 2.8, 54.67], [-9.38, 4.55, 53.43], [-5.84, 3.73, 53.24], [-7.52, 4.62, 52.18], [-6.83, 7.08, 51.9], [-7.83, 3.43, 49.97], [-8.52, 0.94, 49.68], [-9.57, 4.89, 48.59], [-5.7, 3.39, 48.46], [-8.52, 6.42, 47.36], [-6.04, 5.6, 47.06], [-7.04, 1.95, 45.15], [-9.53, 2.75, 44.84], [-9.39, 4.62, 43.74], [-5.88, 3.67, 43.61], [-7.52, 4.6, 42.52], [-6.83, 7.09, 42.24], [-7.83, 3.38, 40.33], [-8.56, 0.93, 40.0], [-9.58, 4.9, 39.04], [-5.72, 3.32, 38.81], [-8.47, 6.28, 37.75], [-5.89, 5.56, 37.67]], "relaxed_positions_A": [[-6.02, 6.98, 6.77], [-8.04, 2.1, 7.62], [-8.03, 5.91, 8.21], [-6.04, 1.3, 9.58], [-6.03, 3.81, 10.68], [-8.04, 0.3, 11.34], [-8.04, 2.82, 12.43], [-8.04, 5.44, 13.89], [-6.03, 1.92, 14.36], [-6.03, 4.35, 15.39], [-8.04, 0.54, 16.64], [-8.04, 2.98, 17.67], [-8.04, 6.78, 18.14], [-6.03, 2.07, 19.6], [-6.03, 4.61, 20.69], [-8.04, 1.1, 21.34], [-8.04, 3.63, 22.42], [-8.04, 6.25, 23.88], [-6.03, 2.73, 24.35], [-6.03, 5.16, 25.38], [-8.04, 1.35, 26.63], [-8.04, 3.79, 27.66], [-6.03, 0.26, 28.13], [-6.03, 2.88, 29.59], [-6.0, 5.39, 30.72], [-8.06, 1.96, 31.36], [-7.96, 4.47, 32.34], [-10.02, -0.01, 33.99], [-6.01, 3.41, 34.27], [-5.95, 5.98, 34.98], [-2.0, 6.98, 6.77], [-4.02, 2.1, 7.62], [-4.01, 5.91, 8.21], [-2.01, 1.3, 9.58], [-2.01, 3.81, 10.68], [-4.02, 0.3, 11.34], [-4.02, 2.82, 12.43], [-4.02, 5.44, 13.89], [-2.01, 1.92, 14.36], [-2.01, 4.35, 15.39], [-4.02, 0.54, 16.64], [-4.02, 2.98, 17.67], [-4.02, 6.78, 18.14], [-2.01, 2.07, 19.6], [-2.01, 4.61, 20.69], [-4.02, 1.1, 21.34], [-4.02, 3.63, 22.42], [-4.02, 6.25, 23.88], [-2.01, 2.73, 24.35], [-2.01, 5.16, 25.38], [-4.02, 1.35, 26.63], [-4.02, 3.79, 27.66], [-2.01, 0.26, 28.13], [-2.01, 2.88, 29.59], [-1.96, 5.36, 30.76], [-4.02, 1.81, 31.25], [-4.01, 4.26, 32.54], [-3.96, 6.96, 33.76], [-2.04, 3.04, 34.26], [-2.43, 4.98, 35.95], [-10.04, 6.98, 6.77], [0.0, 2.1, 7.62], [0.01, 5.91, 8.21], [-10.06, 1.3, 9.58], [-10.05, 3.81, 10.68], [-0.0, 0.3, 11.34], [0.0, 2.82, 12.43], [0.0, 5.44, 13.89], [-10.05, 1.92, 14.36], [-10.05, 4.35, 15.39], [0.0, 0.54, 16.64], [0.0, 2.98, 17.67], [0.0, 6.78, 18.14], [-10.05, 2.07, 19.6], [-10.05, 4.61, 20.69], [0.0, 1.1, 21.34], [0.0, 3.63, 22.42], [0.0, 6.25, 23.88], [-10.05, 2.73, 24.35], [-10.05, 5.16, 25.38], [0.0, 1.35, 26.63], [0.0, 3.79, 27.66], [-10.05, 0.26, 28.13], [-10.05, 2.88, 29.59], [-10.09, 5.39, 30.71], [-0.0, 1.94, 31.39], [-0.1, 4.37, 32.48], [-0.82, 6.82, 34.94], [-9.83, 3.94, 34.94], [-9.83, 6.47, 35.74], [-9.99, 6.81, 54.35], [-2.33, 0.33, 54.69], [-2.01, 2.09, 53.44], [-10.53, 1.27, 53.25], [-0.15, 2.16, 52.19], [0.55, 4.62, 51.91], [-0.46, 0.96, 49.98], [0.87, 5.8, 49.69], [-2.19, 2.43, 48.61], [-10.39, 0.93, 48.48], [-1.15, 3.95, 47.38], [-10.73, 3.14, 47.07], [-9.72, 6.81, 45.17], [-2.15, 0.29, 44.86], [-2.01, 2.16, 43.76], [-10.57, 1.21, 43.62], [-0.14, 2.14, 42.54], [0.54, 4.63, 42.25], [-0.45, 1.04, 40.25], [0.86, 5.87, 40.07], [-2.19, 2.49, 38.81], [-10.39, 0.89, 38.73], [-1.06, 4.06, 37.71], [-10.65, 3.11, 37.45], [-2.62, 4.37, 54.35], [-5.01, 5.22, 54.69], [-4.69, 6.97, 53.44], [-1.14, 6.15, 53.25], [-2.83, 7.04, 52.19], [-4.14, 2.18, 51.91], [-3.14, 5.85, 49.98], [-3.82, 3.36, 49.69], [-6.89, -0.02, 48.61], [-1.01, 5.82, 48.48], [-5.84, 1.51, 47.38], [-3.36, 0.7, 47.07], [-2.35, 4.37, 45.17], [-4.83, 5.18, 44.86], [-4.69, 7.04, 43.76], [-1.19, 6.09, 43.62], [-2.82, 7.03, 42.54], [-4.15, 2.19, 42.25], [-3.13, 5.83, 40.33], [-3.81, 3.35, 40.0], [-6.78, 0.08, 38.98], [-1.0, 5.92, 38.85], [-6.02, 1.59, 37.53], [-3.54, 0.8, 37.34], [-7.31, 1.93, 54.35], [-9.7, 2.78, 54.69], [-9.38, 4.53, 53.44], [-5.84, 3.71, 53.25], [-7.52, 4.6, 52.19], [-6.82, 7.06, 51.91], [-7.83, 3.41, 49.98], [-8.52, 0.92, 49.69], [-9.57, 4.87, 48.61], [-5.7, 3.37, 48.48], [-8.52, 6.4, 47.38], [-6.04, 5.58, 47.07], [-7.04, 1.93, 45.17], [-9.52, 2.73, 44.86], [-9.39, 4.6, 43.76], [-5.88, 3.65, 43.62], [-7.52, 4.58, 42.54], [-6.83, 7.07, 42.25], [-7.79, 3.36, 40.33], [-8.55, 0.89, 39.99], [-9.56, 4.87, 39.05], [-5.69, 3.33, 38.79], [-8.44, 6.25, 37.75], [-5.87, 5.57, 37.61]], "largest_force_eV_per_A": 0.059}, "notes_on_the_results": {"warnings": ["The joined cell has rearranged, moving an atom of Te in As₂Te₃ by 1.4 Å, and another search could end elsewhere."]}, "run_times": ["structure search with the learned potential PET-MAD and D3 (162 atoms): 336 s on 16 vCPUs (AMD EPYC).", "r²SCAN+rVV10 potentials and edges of a bulk crystal in our DFT code, 2 runs (10 to 12 atoms): 6 to 7 s each on 16 vCPUs (AMD EPYC).", "HSE06 band edges of a bulk crystal in our DFT code, 2 runs (10 to 12 atoms): 13 to 19 s each on 16 vCPUs (AMD EPYC).", "r²SCAN+rVV10 relaxation of a slab in our DFT code, 3 runs (72 to 162 atoms): 119 to 570 s each on 16 vCPUs (Intel Xeon).", "r²SCAN+rVV10 single point of a slab in our DFT code, 3 runs (72 to 162 atoms): 28 to 295 s each on 16 vCPUs (AMD EPYC, Intel Xeon)."]}